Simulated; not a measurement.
{"formula": "Sc3V3Ru10B4", "space_group": "Amm2", "property": "plasma frequency and Fermi velocity", "method": {"name": "r²SCAN", "program": "The DFT code and BoltzTraP2 26.3.1", "known_error": "In our tests on 28 metals, its plasma frequencies missed the measured ones by 13% in the median and were mostly too high, most of all in the magnets Fe and FeSn, at 1.7 and 2.6 times the measured."}, "notes": ["BoltzTraP2 interpolated the bands from 912 irreducible k-points. The sums over the Fermi surface are at 300 K, without spin–orbit coupling. The plasma frequency is Drude's, unscreened. All electrons are taken to have one mean free path λ, which isn't calculated. Correlations that make electrons heavier are left out."], "structure": {"cell": {"a": 2.984, "b": 13.07, "c": 13.089}, "sites": [["Sc", "2a", 0, 0, 0], ["Sc", "4d", 0, 0.1747, 0.3264], ["V", "2a", 0, 0, 0.6508], ["V", "4d", 0, 0.2473, 0.0751], ["Ru", "2b", 0.5, 0, 0.3293], ["Ru", "2b", 0.5, 0, 0.816], ["Ru", "4e", 0.5, 0.1043, 0.5144], ["Ru", "4e", 0.5, 0.1093, 0.1482], ["Ru", "4e", 0.5, 0.1736, 0.713], ["Ru", "4e", 0.5, 0.1784, 0.9339], ["B", "2a", 0, 0, 0.2047], ["B", "2a", 0, 0, 0.4512], ["B", "4d", 0, 0.1243, 0.8251]], "relaxed_in": "r²SCAN", "starting_structure": "a guess, made by putting other elements into another crystal's structure, and relaxing or resizing it with learned potentials"}, "values": {"plasma_frequency_eV": 3.09, "rms_fermi_velocity_1e5_m_per_s": 2.71, "resistivity_times_mean_free_path_1e-16_ohm_m2": 15.0, "lowest_plasma_frequency_eV": 2.13, "highest_plasma_frequency_eV": 4.38, "resistivity_times_mean_free_path_along_best_axis_1e-16_ohm_m2": 7.57, "resistivity_times_mean_free_path_along_worst_axis_1e-16_ohm_m2": 31.8}, "ground_state": {"method": "r²SCAN", "program": "dft", "energy_above_hull_meV_per_atom": 0, "magnetic_order": "none"}, "notes_on_the_results": {"notes": ["The plasma frequency is 4.38 eV along a, 2.22 along b and 2.13 along c, with a root mean square of 3.09. On their own k-mesh, these sums have 0.64 states per eV and atom at the Fermi level.", "The resistivity times λ is 7.57 × 10⁻¹⁶ Ω m² along a, 27.8 along b and 31.8 along c, with a harmonic mean of 15.0."]}, "run_times": {"this_property": ["r²SCAN single point with band energies, 8 runs (20 atoms, 162 k-points): from 12 s (bands at 60 k-points) to 2.2 min (bands at 456 k-points) on 16 vCPUs, summing to 9.0 min.", "BoltzTraP2, band interpolation and Boltzmann transport, 4 runs (20 atoms): from 2 s (12 bands, 60 irreducible k-points) to 8 s (12 bands, 912 irreducible k-points) on 4 vCPUs (AMD EPYC), summing to 16 s.", "Together these used 2.4 vCPU-hours."]}}